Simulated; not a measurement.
{"reaction": "Ir(Me-amd)(CO)2 + Al(CH3)3 → Ir(CH3)(CO)2 + Al(Me-amd)(CH3)2", "what": "Exchange of ligands in the gas: Me-amd on Ir changes places with CH3 on the Al of Al(CH3)3.", "abbreviations": {"Me-amd": "N,N'-dimethylacetamidinate, C4H9N2"}, "about": "One reaction of two uncharged molecules in the gas. The first is a precursor for atomic layer or chemical vapour deposition, a fragment of one or the product of its earlier exchanges, and the other a co-reactant, etchant, by-product or radical that it may meet. Such reactions run where doses overlap, and are only analogues of those on a surface. The reaction was listed by rule, so the same pair may react faster in another way, and its molecules may never have been made. Each is taken as a monomer, though some, such as BH3 and many of Al's, dimerise. Formulas show which atoms are joined, and no multiple bonds.", "method": {"program": "PySCF 2.15.1, in Gaussian basis sets with density fitting. Elements beyond Kr have scalar-relativistic core potentials, and lighter ones no relativity.", "search": "The learned potential OrbMol-v2 searched each molecule's shapes, conformers and spins. It sought the path from random guesses with the bonds half made, and by drawing the free molecules together, and followed each saddle down on both sides. Isomers of one complex are taken to interconvert freely.", "structures": "The lowest few forms of each molecule and the lowest path's saddles were relaxed in ωB97X-D3(BJ), in def2-TZVP with def2-SVP on C and H. So were that path's intermediates, and the reactants' complex and the deepest one where the potential binds them by over 34 kJ/mol, in one whole spin. That functional also gave the harmonic vibrations (by finite differences), the dipoles, the Mayer bond orders and the Hirshfeld charges, whose free atoms are spherical, spin-restricted Hartree–Fock ones.", "energies": "Single points on those structures in def2-TZVPD, with no counterpoise correction. ωB97M-V is the main method, and each molecule has the spin that is lowest in it. Open shells are unrestricted, and so is a singlet saddle, pair's complex or molecule with a partly filled d shell, where ωB97X-D3(BJ) finds that lower. Those states were tested for stability only in that functional, from which the others start. The d⁰ molecules of Cr, Ru and Os were tested too, unless a doubt says otherwise, but are taken as open shells only where all four functionals prefer that by 8 kJ/mol or more, since exact exchange favours it. Other singlet molecules are restricted and untested. r²SCAN has no exact exchange, and usually puts barriers too low. Spin–orbit coupling is left out, but for the levels of free O, OH and halogen atoms, which are from separate first-order PBE0 runs in our DFT code.", "thermal_terms": "Ideal gases at 1 bar, of rigid rotors with unscaled harmonic vibrations, each in one conformer. The entropy of modes under about 100 cm⁻¹ is damped by Grimme's formula. All the methods share these terms.", "rates": "Transition-state theory from the free reactants over each saddle, with Eckart's tunnelling. That is in series with their meeting, as hard spheres 5 Å across, and with the products' parting, by detailed balance with such a meeting (or for a single product, with its falling apart at kT/h). They're forward rates, in the limit of high pressure, with any complex in a steady state. An error of 10 kJ/mol changes one eightfold at 300 °C. The shared entropies' error can be tenfold too, and isn't in the spread."}, "known_errors": ["Against measurements on small molecules, ωB97M-V missed three of our five marks. Its reaction enthalpies are off by 7 kJ/mol on average (8%) in 27 cases with no transition metal, which passed, and by 20 (24%) in 14 with one, which missed. Its 16 rates of abstraction are off threefold on average, which passed. Its 12 other rates are off twentyfold, and their changes between like cases by 106%, which missed. The worst are its only two of transition metals: Ti(NMe2)4 with NH3 is ten million times too slow, for no known reason, and Fe(CO)4 with H2, which changes spin, 20,000 times too fast. Its 20 activation energies are off by 7 kJ/mol (42%), which missed. In that order CCSD(T), which lacks that Ti case, is off by 6%, 16%, elevenfold, eightfold and 21%. Four more cases have no calculated rate. Nearly all the rates are of silanes and germanes, and none is of Mo, W, Ru, Rh or Ir, nor of an exchange between centres, a silylation, an addition to an oxo or a transfer of O.", "In 47 random cases with a rate, most of them small, a separate search from other random starts gave one over ten times higher in 1 (2%), by 300,000 times, and over ten times lower in 2.", "DFT refines only the potential's lowest saddle for a stage, unless that fails. "], "molecules": {"Ir(Me-amd)(CO)2": {"spin": "singlet", "reacting_bonds": ["Ir–N 2.08 Å, order 0.51; summed over that group's 2 donor atoms, 1.02"], "charges_e": ["Ir +0.06"], "dipole_D": 4.9, "symmetry_number": 1}, "Al(CH3)3": {"spin": "singlet", "reacting_bonds": ["Al–C 1.96 Å, order 1.05"], "dipole_D": 0.01, "symmetry_number": 6}, "Ir(CH3)(CO)2": {"spin": "singlet", "reacting_bonds": ["Ir–C 2.06 Å, order 0.90"], "charges_e": ["Ir +0.12"], "dipole_D": 1.87, "symmetry_number": 1}, "Al(Me-amd)(CH3)2": {"spin": "singlet", "reacting_bonds": ["Al–N 1.94 Å, order 0.64; summed over that group's 2 donor atoms, 1.28"], "charges_e": ["Al +0.49"], "dipole_D": 4.05, "symmetry_number": 2}}, "reaction_enthalpy_at_298_K_kJ_mol": {"ωB97M-V": 28.0, "PW6B95-D3(BJ)": 25.7, "PBE0-D3(BJ)": 29.1, "r²SCAN-D4": 26.1, "range": "3.4 kJ/mol, 12% of their mean size", "signs": "agree"}, "of_which_zero_point_kJ_mol": 0.3, "reaction_entropy_at_298_K_J_mol_K": 4.7, "ωB97M-V_reaction_free_energy_at_1_bar_kJ_mol": {"100 °C": 25.5, "200 °C": 23.9, "300 °C": 22.0, "400 °C": 20.0}, "paths": [{"whole_spin": "singlet", "tries": 192, "path": "The lowest found. A lower one may exist.", "stages": [{"saddle_between": "the reactants' complex and an intermediate with both the old and the new bonds, by descents in DFT", "imaginary_mode_cm-1": "94i", "enthalpy_over_the_free_reactants_at_298_K_kJ_mol": {"ωB97M-V": -38.5, "PW6B95-D3(BJ)": -31.8, "PBE0-D3(BJ)": -32.4, "r²SCAN-D4": -33.3, "range": "6.7 kJ/mol, 20% of their mean size", "signs": "agree"}, "of_which_zero_point_kJ_mol": 10.2, "entropy_at_298_K_J_mol_K": -222.2, "parting": ["Ir–N 2.13 Å, order 0.39; summed over that group's 2 donor atoms, 0.64", "Al–C 2.07 Å, order 0.83"], "forming": ["Ir–C 2.50 Å, order 0.23", "Al–N 1.99 Å, order 0.50"], "charge_on_the_first_reactants_atoms_e": 0.19, "structure_Å": "Ir 0.00 0.00 0.00; C -1.58 -0.96 2.62; H -2.15 -0.02 2.73; H -1.47 -1.43 3.61; H -2.16 -1.64 1.99; N -0.28 -0.72 1.99; C 0.60 0.18 2.60; C 0.66 0.30 4.09; H 1.49 0.93 4.42; H 0.77 -0.71 4.53; H -0.28 0.73 4.47; N 1.29 0.80 1.71; C 2.37 1.73 1.95; H 2.08 2.72 1.57; H 2.65 1.82 3.01; H 3.25 1.40 1.38; C -1.78 0.13 -0.43; O -2.91 0.17 -0.65; C 0.42 0.71 -1.66; O 0.69 1.16 -2.68; Al 0.68 -2.33 1.32; C 1.95 -1.55 -0.11; H 2.01 -1.13 -1.12; H 2.83 -1.20 0.45; H 2.12 -2.63 -0.33; C -0.66 -3.63 0.72; H -1.19 -4.10 1.57; H -0.18 -4.46 0.17; H -1.42 -3.20 0.05; C 1.92 -2.86 2.77; H 2.55 -3.71 2.45; H 2.60 -2.05 3.07; H 1.38 -3.20 3.67"}, {"no_saddle_in_DFT": "The potential has one between an intermediate with both the old and the new bonds and the products' complex. DFT converged no saddle from it.", "electronic_energy_of_the_potentials_saddle_over_the_free_reactants_kJ_mol": {"ωB97M-V": -145.5, "PW6B95-D3(BJ)": -142.8, "PBE0-D3(BJ)": -140.9, "r²SCAN-D4": -141.4, "range": "4.6 kJ/mol, 3% of their mean size", "signs": "agree"}}], "lowest_complexes_found": [{"what": "the products' complex", "enthalpy_over_the_free_reactants_at_298_K_kJ_mol": {"ωB97M-V": -173.9, "PW6B95-D3(BJ)": -166.7, "PBE0-D3(BJ)": -171.9, "r²SCAN-D4": -175.4, "range": "8.7 kJ/mol, 5% of their mean size", "signs": "agree"}, "entropy_at_298_K_J_mol_K": -203.9, "parting": ["Ir–N 2.08 Å, order 0.47", "Al–C 3.27 Å, order 0.06"], "forming": ["Ir–C 2.10 Å, order 0.90", "Al–N 1.92 Å, order 0.68; summed over that group's 2 donor atoms, 0.72"], "other_bonds_between_the_two": ["Ir–Al 2.48 Å, order 0.62"], "charge_on_the_first_reactants_atoms_e": 0.22}, {"what": "the reactants' complex", "enthalpy_over_the_free_reactants_at_298_K_kJ_mol": {"ωB97M-V": -93.1, "PW6B95-D3(BJ)": -88.0, "PBE0-D3(BJ)": -84.2, "r²SCAN-D4": -84.3, "range": "8.9 kJ/mol, 10% of their mean size", "signs": "agree"}, "entropy_at_298_K_J_mol_K": -207.0, "parting": ["Ir–N 2.08 Å, order 0.49; summed over that group's 2 donor atoms, 0.92", "Al–C 1.98 Å, order 1.05"], "forming": ["Ir–C 3.64 Å, order 0.00", "Al–N 2.08 Å, order 0.40"], "charge_on_the_first_reactants_atoms_e": 0.36}]}], "rates": {"°C": [100, 200, 300, 400], "log10_rate_constant_cm3_per_molecule_and_s": {"ωB97M-V": [-13.3, -13.3, -13.7, -14.0], "PW6B95-D3(BJ)": [-13.5, -14.0, -14.3, -14.5], "PBE0-D3(BJ)": [-13.6, -13.9, -14.3, -14.4], "r²SCAN-D4": [-13.4, -13.8, -14.2, -14.4], "range": [0.3, 0.7, 0.6, 0.5]}, "ωB97M-V_log10_chance_per_collision": [-3.7, -3.8, -4.3, -4.5], "ωB97M-V_limited_at_300_°C_by": "a saddle", "ωB97M-V_tunnelling_factor_at_the_highest_saddle": [1.0, 1.0, 1.0, 1.0]}, "doubts": ["Some of these results are doubtful; see the notes after them."], "notes_on_the_results": {"doubts": ["A stage of the singlet path has no saddle in DFT, and its rate takes that stage to be no bottleneck.", "Its highest saddle lies below the free reactants in electronic energy, where transition-state theory overstates the rate. No barrier was sought on the way into the complex before it.", "At 100 °C and 1 bar a complex's free energy in ωB97M-V is 98 kJ/mol under both the free reactants' and the products'. So once collisions have cooled it the pair can be held there, and the products may come far more slowly than this rate, which counts only free reactants."]}, "run_times": ["search over shapes, conformers and spins, with the learned potential OrbMol-v2, 4 runs (9 to 24 atoms): 26 to 117 s each on 4 vCPUs (AMD EPYC).", "ωB97X-D3(BJ) relaxations and vibrations, and single points in four functionals, in PySCF (20 atoms): 1,633 s on 16 vCPUs (AMD EPYC).", "ωB97X-D3(BJ) relaxations and vibrations, and single points in four functionals, in PySCF (13 atoms): 320 s on 4 vCPUs (AMD EPYC).", "ωB97X-D3(BJ) relaxations and vibrations, and single points in four functionals, in PySCF, 2 runs (9 to 24 atoms): 280 to 1,838 s each on 8 vCPUs (AMD EPYC).", "search for a reaction's path, with the learned potential OrbMol-v2, 3 runs (33 atoms): 1,078 to 2,259 s each on 16 vCPUs (AMD EPYC, Intel Xeon).", "ωB97X-D3(BJ) saddle search and vibrations, and single points in four functionals, in PySCF, 2 runs (33 atoms): 11,428 to 14,543 s each on 16 vCPUs (AMD EPYC).", "ωB97X-D3(BJ) relaxation of a complex, its vibrations, and single points in four functionals, in PySCF, 3 runs (33 atoms): 7,280 to 10,939 s each on 16 vCPUs (AMD EPYC, Intel Xeon)."]}